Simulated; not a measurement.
{"formula": "K3Cm(AsO4)2", "space_group": "P2_1/m", "property": "effective masses", "method": {"name": "r²SCAN without spin–orbit coupling or phonons, as the bare bands' conductivity masses, averaged over each edge's carriers at 300 K", "program": "The DFT code and BoltzTraP2 26.3.1"}, "notes": ["A carrier's mass is the harmonic mean over directions.", "The distance to the next band is the least at one k-point, among the states within 0.1 eV of the edge.", "The moments are held in their order, which a real crystal may have lost at 300 K. Another order, even of nearly the same energy, can halve or double a heavy mass.", "Values are capped at 50 mₑ. A heavier mass is only rough, and the interpolation's noise can make it far too light.", "In reality an actinide's 5f bands are much changed by spin–orbit coupling and by correlation, which are left out, so the figures for any edge that is made of them are only a rough guide.", "The remaining notes are on the crystal's structure and ground state.", "Nearly all the compounds of Cm from which the hull is built are copies of like elements' compounds, so a missing competing phase is likelier than usual.", "The gap in r²SCAN is typically 20 to 30% too narrow, by our tests.", "With spin–orbit coupling a gap in r²SCAN is usually too narrow, so it needn't be nearer the real one than the gap without.", "r²SCAN can choose the wrong magnetic order, or give one to a crystal that really has none."], "caution": "Some of these results are doubtful; see the notes after them.", "structure": {"cell": {"a": 7.557, "b": 5.883, "c": 9.827, "beta": 91.18}, "sites": [["K", "2e", 0.0069, 0.25, 0.1931], ["K", "2e", 0.3055, 0.25, 0.9166], ["K", "2e", 0.8647, 0.25, 0.5895], ["Cm", "2e", 0.5082, 0.25, 0.2882], ["As", "2e", 0.3106, 0.25, 0.5735], ["As", "2e", 0.7402, 0.25, 0.9139], ["O", "2e", 0.2085, 0.25, 0.4183], ["O", "2e", 0.5286, 0.25, 0.5395], ["O", "2e", 0.6795, 0.25, 0.0788], ["O", "2e", 0.9595, 0.25, 0.8974], ["O", "4f", 0.2537, 0.0169, 0.6639], ["O", "4f", 0.3466, 0.5157, 0.1629]], "relaxed_in": "r²SCAN", "starting_structure": "a guess, made by putting other elements into another crystal's structure, with its cell estimated from like compounds, by learned potentials and a fit to DFT's volumes"}, "values": {"electron_mass_mₑ": 0.5, "electron_masses_by_direction_mₑ": {"at 12° from the normal to the bc plane": 0.54, "across that direction": 0.47}, "electron_density_of_states_mass_mₑ": 0.48, "effective_density_of_conduction_states_at_300_K_per_cm3": 8.4e+18, "conduction_bottom_at": "Γ", "distance_to_the_next_conduction_band_of_its_spin_eV": 0.3, "hole_mass_mₑ": 9.5, "hole_masses_by_direction_mₑ": {"along b": 3.4, "at 10° from a": "over 50", "at 10° from the normal to the ab plane": "over 50"}, "hole_density_of_states_mass_mₑ": 13, "effective_density_of_valence_states_at_300_K_per_cm3": 1.2e+21, "valence_top_at": "Γ", "distance_to_the_next_valence_band_of_its_spin_eV": 0.05}, "ground_state": {"method": "r²SCAN", "program": "dft", "energy_above_hull_meV_per_atom": 0, "magnetic_order": "antiferromagnetic", "kind_of_order_is_decided_in_this_method": false}, "notes_on_the_results": {"notes": ["Holes, whose edge lies at Γ: 3.38 mₑ along b, 92 at 10° from a and 130 at 10° from the normal to the ab plane, with a harmonic mean of 9.55. Their density-of-states mass, with all bands and valleys, is 13.1 mₑ. At the edge's own wavevector, the next band of its spin lies 0.10 eV lower. Among the states within 0.1 eV of the edge, that vertical distance falls to about 0.05 eV.", "The remaining notes are on the crystal's structure and ground state.", "The magnetic order is undecided, since the lowest states are too close to rank with confidence.", "The gap depends on the order: in r²SCAN and on the same k-points, another state, with a net moment of 7.0 μB per formula unit, has a gap that is 0.11 eV narrower."], "on_the_method": {"known_error": "We have no test on magnets or on bands as narrow as its holes', whose masses depend strongly on the functional, and whose real carriers often hop as small polarons."}}, "run_times": {"this_property": ["r²SCAN single point with band energies, 7 runs (28 atoms, 90 k-points, spin-polarised): from 54 s (bands at 5 k-points) to 10 min (bands at 320 k-points) on 16 vCPUs, summing to 40 min.", "BoltzTraP2, band interpolation and Boltzmann transport (28 atoms, 18 bands, 442 irreducible k-points): 18 s on 4 vCPUs (Intel Xeon).", "Together these used 11 vCPU-hours."]}}